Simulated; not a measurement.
{"material": "amorphous Ge₃₃As₁₄Si₈Se₄₅", "family": "chalcogenide glasses", "design": {"Ge": 33, "As": 14, "Sb": 0, "Si": 8, "Ga": 0, "chalcogens": {"Se": 100}}, "nominal_atomic_percent": {"Ge": 33, "As": 14, "Si": 8, "Se": 45.0}, "method": "One small cell of this glass, which a learned potential quenched from the melt. r²SCAN-D3 in the DFT code relaxed the atoms without spin, in a cell whose volume the potential had set, and HSE06 was run on the result. A gap lies between a cell's highest filled and lowest empty levels at Γ. The gap without tail states leaves about four orbitals per hundred atoms out of each band. The formation energy is from the elements' crystals, with no correction. The quench is many orders of magnitude faster than any real melt's, and the glass has no hydrogen or pores, so a deposited film may be denser or lighter. This composition may crystallise or unmix when it is really melted. In tests r²SCAN-D3 lowered the potential's resting cells by 20 to 75 meV/atom, so the potential's structures are approximate.", "check_against_measurements": "None of these values has been checked against measurements.", "atoms_in_the_cell": {"As": 12, "Ge": 27, "Se": 37, "Si": 7}, "shows_crystalline_order": false, "formation_energy_ev_per_atom": -0.121, "r2scan_gap_ev": 0.56, "r2scan_gap_without_tail_states_ev": 1.429, "hse06_gap_ev": 0.825, "hse06_gap_without_tail_states_ev": 1.823, "relaxation": {"converged": true, "steps": 21, "energy_change_ev": -2.214, "largest_force_left_ev_per_angstrom": 0.057}, "structure_from_the_learned_potential": {"cubic_cell_side_angstrom": 13.191, "positions_angstrom": {"As": [[12.636, 10.811, 0.575], [8.982, 6.236, 7.043], [7.86, 3.534, 4.717], [7.936, 6.677, 2.076], [5.08, 2.089, 0.052], [10.13, 7.004, 5.004], [1.743, 4.405, 0.085], [12.712, 6.355, 5.261], [12.882, 11.448, 2.94], [6.802, 5.255, 6.325], [6.421, 9.268, 5.201], [13.118, 8.783, 4.868]], "Ge": [[1.804, 12.649, 3.816], [0.978, 2.48, 5.16], [9.254, 5.195, 3.556], [8.914, 10.566, 2.84], [8.914, 4.151, 9.613], [4.753, 1.513, 6.443], [0.945, 8.375, 9.885], [3.911, 11.384, 4.769], [11.211, 0.018, 3.141], [2.375, 9.094, 5.41], [6.844, 11.383, 1.46], [5.366, 7.406, 6.412], [1.993, 4.201, 10.793], [9.79, 11.064, 8.858], [5.452, 1.688, 10.7], [4.736, 1.679, 3.937], [10.355, 9.88, 0.945], [11.314, 4.22, 2.652], [6.486, 4.108, 8.665], [4.176, 4.42, 0.435], [7.237, 9.699, 7.524], [9.931, 12.031, 11.17], [5.054, 12.676, 0.051], [3.206, 2.37, 9.621], [8.295, 8.41, 3.875], [3.604, 9.61, 0.623], [9.993, 2.271, 10.882]], "Se": [[10.189, 4.256, 7.533], [8.314, 0.634, 11.353], [11.204, 0.956, 9.156], [3.295, 3.202, 7.344], [5.64, 9.29, 1.781], [11.7, 2.241, 4.063], [5.339, 8.614, 8.504], [12.768, 7.31, 12.237], [7.196, 2.634, 1.062], [4.181, 12.433, 6.961], [12.317, 7.572, 8.429], [13.034, 3.837, 9.868], [0.148, 1.03, 12.433], [1.872, 9.893, 7.731], [10.173, 7.34, 1.197], [9.505, 12.208, 4.452], [0.684, 0.172, 5.82], [2.089, 8.081, 1.704], [5.348, 5.867, 12.107], [5.707, 12.704, 3.496], [3.976, 9.267, 11.462], [2.427, 1.757, 3.025], [4.884, 5.182, 2.624], [6.786, 1.868, 7.74], [3.196, 6.831, 5.69], [2.882, 11.868, 0.763], [0.033, 5.624, 3.016], [11.213, 3.86, 0.24], [9.063, 8.806, 8.731], [8.753, 10.276, 12.397], [1.71, 0.522, 9.282], [10.141, 0.515, 1.089], [7.764, 11.963, 7.878], [5.047, 12.472, 10.866], [9.524, 6.17, 10.861], [2.647, 6.31, 9.585], [11.73, 11.318, 7.443]], "Si": [[6.203, 3.365, 2.994], [10.894, 5.95, 12.653], [12.883, 9.359, 7.161], [13.119, 1.57, 10.202], [3.474, 7.059, 11.597], [11.622, 12.752, 12.812], [1.681, 6.751, 13.068]]}}, "structure_relaxed_by_dft": {"cubic_cell_side_angstrom": 13.191, "positions_angstrom": {"As": [[12.836, 10.797, 0.462], [8.389, 6.068, 7.357], [7.691, 3.697, 4.643], [8.326, 6.844, 2.04], [4.855, 2.211, 0.192], [9.9, 6.803, 5.423], [1.838, 4.489, 13.13], [12.417, 6.435, 5.674], [13.157, 11.557, 2.844], [6.424, 5.013, 6.29], [6.57, 9.248, 5.053], [12.819, 8.72, 4.878]], "Ge": [[2.09, 12.622, 3.756], [1.044, 2.197, 5.503], [9.257, 5.248, 3.67], [8.993, 10.59, 2.766], [8.676, 4.072, 10.016], [4.941, 1.574, 6.547], [0.976, 8.474, 9.685], [4.319, 11.449, 4.629], [11.353, 13.177, 3.089], [2.178, 9.149, 5.261], [7.162, 10.908, 0.935], [5.343, 7.278, 5.917], [1.873, 4.259, 10.634], [9.67, 10.965, 8.815], [5.323, 1.893, 10.851], [4.859, 1.806, 4.047], [10.571, 9.96, 0.96], [11.353, 4.19, 2.884], [6.162, 3.831, 9.277], [4.274, 4.587, 0.241], [7.193, 9.501, 7.458], [10.017, 12.131, 11.033], [5.478, 12.789, 0.055], [3.133, 2.354, 9.604], [8.593, 8.456, 3.956], [3.785, 9.602, 0.404], [9.978, 2.297, 11.247]], "Se": [[9.891, 4.34, 7.926], [8.279, 0.524, 11.381], [11.024, 1.011, 9.343], [3.34, 3.201, 7.322], [5.837, 8.941, 1.406], [11.825, 2.133, 4.121], [5.328, 8.176, 8.163], [12.75, 7.144, 11.922], [7.091, 2.735, 1.029], [4.266, 12.518, 6.871], [12.13, 7.788, 8.512], [12.831, 3.871, 9.964], [0.199, 0.977, 12.377], [1.738, 9.947, 7.746], [10.654, 7.425, 1.452], [9.558, 12.229, 4.369], [0.624, 12.978, 5.655], [2.196, 8.105, 1.479], [5.345, 6.152, 11.96], [5.849, 12.965, 3.432], [3.842, 9.425, 11.189], [2.517, 1.902, 3.325], [4.769, 5.342, 2.495], [6.903, 1.941, 7.82], [3.066, 6.873, 5.356], [3.291, 11.819, 0.822], [0.007, 5.536, 3.528], [11.186, 3.824, 0.495], [9.1, 8.667, 8.63], [8.95, 10.081, 12.378], [1.536, 0.633, 9.042], [10.177, 0.37, 1.06], [7.56, 11.782, 8.009], [5.048, 12.699, 10.826], [9.177, 6.148, 11.407], [2.61, 6.281, 9.379], [11.634, 11.485, 7.569]], "Si": [[6.092, 3.538, 2.914], [10.94, 5.933, 12.801], [12.723, 9.5, 7.122], [13.042, 1.595, 10.168], [3.432, 7.199, 11.346], [11.71, 12.696, 12.774], [1.663, 6.808, 12.874]]}}, "run_times": ["a learned potential's quench at 0.5 K/ps in LAMMPS, 4 melts to a run, 4 runs (400 atoms): 4,692 to 4,844 s each on 4 vCPUs (Intel Xeon).", "a learned potential's quench of 6 small cells in LAMMPS (82 atoms): 231 s on 4 vCPUs (AMD EPYC).", "r²SCAN-D3 relaxation, 6 runs (77 to 83 atoms): 86 to 623 s each on 16 vCPUs (AMD EPYC, Intel Xeon).", "r²SCAN-D3 single point, 6 runs (77 to 83 atoms): 9 to 23 s each on 16 vCPUs (AMD EPYC, Intel Xeon).", "HSE06 single point, 6 runs (77 to 83 atoms): 21 to 58 s each on 16 vCPUs (AMD EPYC, Intel Xeon)."]}